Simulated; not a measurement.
{"series": "Adsorption of the fluoromethanes on hydroxylated anatase TiO₂(001), with 4.7 terminal OH per nm²", "what_changes": "the number of F", "about": "These values are gathered from the members' own records, and the series may have further members that aren't given here. A pair of members is compared in the methods that have both. The methods disagree on it if two put it in opposite orders, each by more than any stated margin, and it's otherwise too close to tell if one is within that margin. Signs are counted likewise. A percentage is null where the mean size is within the margin. Agreement between methods doesn't show that they're right.", "quantities": [{"quantity": "adsorption energy, in eV", "methods_and_checks": ["Plane-wave PAW DFT, with one adsorbate in a periodic slab's cell. A learned potential proposed the poses, r²SCAN+rVV10 relaxed the best, and the other functionals took its lowest structure, which they relaxed again on metals and left as it was elsewhere, so another form may be lower in them. Each value is for the lowest structure found in which the adsorbate stays whole, counted from the clean slab and the free adsorbate, and is negative for binding. A member that reacted in every start, or in effect in its lowest structure, is missing. Reactions weren't searched for and no barrier was calculated, so a member with no remark on a lower product may be only metastable too. Members can also differ in their cell, as each one's coverage shows, and unlike surfaces in their slab's thickness and in how fully they're ended."], "members": [{"member": "CH4", "note": "0.8 per nm²; no bond to the surface; its class is unchecked against measurements", "r²SCAN+rVV10": -0.19, "rev-vdW-DF2": -0.15, "RPBE-D3": -0.21, "HSE06-D3": -0.21, "ωB97M-V": -0.18}, {"member": "CH3F", "note": "0.8 per nm²; hydrogen-bonded; its class is unchecked against measurements", "r²SCAN+rVV10": -0.41, "rev-vdW-DF2": -0.36, "RPBE-D3": -0.36, "HSE06-D3": -0.38, "ωB97M-V": -0.37}, {"member": "CH2F2", "note": "0.8 per nm²; no bond to the surface; its class is unchecked against measurements", "r²SCAN+rVV10": -0.38, "rev-vdW-DF2": -0.28, "RPBE-D3": -0.3, "HSE06-D3": -0.34, "ωB97M-V": -0.39}, {"member": "CHF3", "note": "0.8 per nm²; no bond to the surface; its class is unchecked against measurements", "r²SCAN+rVV10": -0.36, "rev-vdW-DF2": -0.26, "RPBE-D3": -0.27, "HSE06-D3": -0.32, "ωB97M-V": -0.37}, {"member": "CF4", "note": "0.8 per nm²; no bond to the surface; its class is unchecked against measurements", "r²SCAN+rVV10": -0.28, "rev-vdW-DF2": -0.18, "RPBE-D3": -0.17, "HSE06-D3": -0.21, "ωB97M-V": -0.26}], "agreement": {"margin": 0.05, "all methods": {"on_each_member's_sign": {"agree": 5, "disagree": 0}, "on_each_pair's_order": {"agree": 6, "disagree": 0, "too_close_to_tell": 4}}, "rev-vdW-DF2 against r²SCAN+rVV10": {"on_each_member's_sign": {"agree": 5, "disagree": 0}, "on_each_pair's_order": {"agree": 6, "disagree": 0, "too_close_to_tell": 4}, "mean_difference": 0.078, "mean_absolute_difference_as_percent_of_the_mean_size": 24.1, "mean_absolute_difference_in_changes_between_members_as_percent_of_their_mean_size": 31.5}, "RPBE-D3 against r²SCAN+rVV10": {"on_each_member's_sign": {"agree": 5, "disagree": 0}, "on_each_pair's_order": {"agree": 6, "disagree": 0, "too_close_to_tell": 4}, "mean_difference": 0.062, "mean_absolute_difference_as_percent_of_the_mean_size": 21.6, "mean_absolute_difference_in_changes_between_members_as_percent_of_their_mean_size": 55.6}, "HSE06-D3 against r²SCAN+rVV10": {"on_each_member's_sign": {"agree": 5, "disagree": 0}, "on_each_pair's_order": {"agree": 6, "disagree": 0, "too_close_to_tell": 4}, "mean_difference": 0.032, "mean_absolute_difference_as_percent_of_the_mean_size": 12.3, "mean_absolute_difference_in_changes_between_members_as_percent_of_their_mean_size": 35.2}, "ωB97M-V against r²SCAN+rVV10": {"on_each_member's_sign": {"agree": 5, "disagree": 0}, "on_each_pair's_order": {"agree": 7, "disagree": 0, "too_close_to_tell": 3}, "mean_difference": 0.01, "mean_absolute_difference_as_percent_of_the_mean_size": 5.6, "mean_absolute_difference_in_changes_between_members_as_percent_of_their_mean_size": 24.1}}}]}